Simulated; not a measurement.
{"formula": "TaNb2Ru5", "space_group": "Pbam", "property": "Bader charges", "method": {"name": "r²SCAN, with Bader's analysis of the density", "program": "our DFT code", "known_error": "In our tests on over 100 crystals, our DFT code's and VASP's mean charges of an element differed by 0.01 e in the median, and by about 0.3 e at most, in perchlorates, where our DFT code's match a calculation with all the electrons."}, "notes": ["Sites are numbered by element in the order of the structure's list, and are given only where an element's atoms differ by 0.05 e or more.", "A Bader charge is not an oxidation state: in a salt it's usually smaller, and in an alloy it also counts how the atoms share the space.", "Our own script averages the atoms' charges, and gives any maximum of the density on a bond between two like atoms of a non-metal or metalloid to those atoms.", "Electrons between the atoms, as in an electride, count as an atom's unless the density has a maximum there.", "The values leave out spin–orbit coupling."], "structure": {"cell": {"a": 5.408, "b": 10.487, "c": 4.3}, "sites": [["Ta", "2a", 0, 0, 0], ["Nb", "4h", 0.1502, 0.3569, 0.5], ["Ru", "2c", 0, 0.5, 0], ["Ru", "4g", 0.127, 0.7636, 0], ["Ru", "4h", 0.1751, 0.1081, 0.5]], "relaxed_in": "r²SCAN", "starting_structure": "a guess, made by putting other elements into another crystal's structure, and relaxing or resizing it with learned potentials"}, "values": {"mean_charges_e": {"Ta": 1.32, "Nb": 1.33, "Ru": -0.8}, "charges_of_unlike_sites_e": {"Ru1": -0.82, "Ru2": -0.67, "Ru3": -0.91}, "mean_basin_volumes_Å3": {"Ta": 12.5, "Nb": 12.4, "Ru": 16.9}}, "ground_state": {"method": "r²SCAN", "program": "our DFT code", "energy_above_hull_meV_per_atom": 0, "magnetic_order": "none"}, "run_times": {"this_property": ["Our DFT code, r²SCAN single point with Bader charges (16 atoms, 378 k-points): 23 s on 16 vCPUs (AMD EPYC)."]}}